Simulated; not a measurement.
{"film": "amorphous In–Zn oxide (In:Zn = 1:3)", "defect": "an oxygen vacancy", "series": "Oxygen vacancies in amorphous In–Zn oxide (In:Zn = 1:3), from site to site", "method": "Plane-wave PAW DFT in our DFT code, at the one k-point (¼, ¼, ¼) and at the film's own fixed lattice. r²SCAN found the structures, with the middle of a smooth cutoff at 330 eV in the searches and then at 540 eV. HSE06, DD-PBE0 and HISS are single points at those structures, at 510 eV. DD-PBE0 has 1/ε∞ = 0.252 of exact exchange, by the film's calculated ε∞, and HISS is a double range-separated hybrid. An even number of electrons was relaxed without spin, and then tested for a lower magnetic state in r²SCAN, but in the hybrids only at saddles with a narrow gap. \"HSE06, relaxed\" is no single point, but has each structure converged again in HSE06. At each charge DFT relaxed starting structures about the site, and for a full shell that stayed there a learned potential proposed more. The lowest form at the site was taken, which needn't be the lowest in the cell. Where hops were searched, it then settled, step by step, into any lower minimum that it reaches with its electrons kept, either over less than 0.2 eV or, if that minimum is no hop away, by a way no higher than its lowest hop. Values are for the settled form unless they say otherwise. A vacancy lies at that O site of the perfect film which is left over when all O are matched to those by the least movement, so it can move while trapped electrons stay on some of the same metals. An ionised one often settles at another site, and its main level then includes that move. Annealing, which wasn't done, would let an ionised one find lower sites and the glass close up further about it, and so raise its levels. A hop moves an O or H by over 1.5 Å to another site, or changes what an H is bonded to. It keeps any trapped electrons at every minimum and saddle on its way, and in r²SCAN has a barrier back of at least 0.15 eV. Its barrier is r²SCAN's highest saddle over the start, with no zero-point energy or correction for images. Where it has several, those within 0.1 eV of that one were tested too, and some lower ones, as where its prefactor is large. Its rate adds the waiting time over any of them that lengthens the wait by a quarter or more in some method. An untested one may still be the slowest. A rate is along that one way, and counts no time in any minimum but the start. A hop's end may fall further. A single hop may be undone, so these aren't the activation energies of diffusion. Climbing-image nudged elastic bands (NEBs) ran towards the likeliest neighbouring minima. A saddle was sought at each hump, and any that converged was relaxed down both sides, until saddles, or NEBs with no hump, joined the two ends, or a few rounds had run. The lowest hops found are given, with each sort of end in turn. Rates are from harmonic transition-state theory with quantum modes and no thermal expansion, times Skodje and Truhlar's tunnelling factor for a parabolic barrier. A prefactor is one saddle's rate divided by exp(−barrier/kT), so it includes the zero-point energy, which the barrier leaves out. Every method's rate has r²SCAN's prefactor, in which any other mode within 15 cm⁻¹ of zero counts as 15. The modes are the whole cell's, at the lower cutoff. Structures and charges are r²SCAN's. In, Ga and Zn count as bonded to O within 2.65, 2.35 and 2.5 Å, and to H within 2.45, 2.2 and 2.25. A bond to O is broken or made if it passes that by 0.15 Å on both sides. Coordinates are in Å from the O, the vacant site, the H or the middle of two H.", "film's_making": "The film is modelled by 7 cubic, periodic and stoichiometric cells of 153 atoms, with no surface and no hydrogen of their own. A learned potential cooled each from a melt, at 30 K/ps from 1,900 to 700 K, at no pressure. Most compositions were cooled more slowly, but those like this one then tend to crystallise. 3 more of this film's cells were dropped for beginning to crystallise. r²SCAN relaxed the cells to zero pressure, though a cube keeps a shear stress of about 1 GPa, and aged them: it put a vacancy (neutral, and +2) or a proton at each O, or a hydride beside each metal atom, relaxed, undid that and relaxed again, and kept any form that was over 0.04 eV lower with no O–O or metal–metal bond. A wider search can still find lower ones. A sputtered or ALD film isn't made so, and its structure may differ.", "known_errors": "At 34 sites r²SCAN's search was repeated with twice the effort and another seed. Of their 50 lowest barriers, 37 stayed within 0.05 eV. The rest moved by a median of 24%, and three several-fold, mostly as the defect began in another form. At the full cutoff and with opposite finite differences, 12 hops' r²SCAN prefactors moved by 0.08 of a decade (root mean square; 20%), but the harmonic approximation itself wasn't tested. Converged again in cells eight times as large, in r²SCAN at the lower cutoff, 61 barriers moved by 0.10 eV (root mean square; 12% of their mean), and most where the defect rearranges the film widely. Nine more had saddles whose filled level lay over r²SCAN's conduction edge or within 0.3 eV of it, and at least four of those ionised. Even with their electrons kept at the defect, the nine fell by 25% on average (17% in HSE06 at those structures), and two by over 75%. At the same structures, 31 r²SCAN barriers differed in VASP by 0.05 eV (root mean square; 6%). Against the RPA at the same structures, 36 barriers of defects with H were on average 12% lower in r²SCAN, and 7 to 8% in HSE06 and DD-PBE0, while HISS's scattered by 12%. For 24 of bare vacancies, the root mean square difference was 5% in HSE06 and DD-PBE0, 10% in r²SCAN and 14% in HISS. ", "lab_check": "We found no measured barrier or rate that is known to be this defect's, so these values are unchecked. Models of films' anneals and transistors' drift that were built on like calculations have missed their tests against measurements.", "cell": {"atoms": "In18 Zn54 O81", "side_Å": 12.39, "film's_density_g/cm³": 6.03}, "site": "cell 3, site 134 (InZn3), an O that was chosen at random, apart from its cell's others, but its defect then led to a lower form of the cell, in which it needn't be a typical one", "charges": [{"charge": "+2", "start": {"vacant_O_site_in_the_perfect_film": {"its_metals_(and_how_many_O_each_has)": "Zn at 1.92 Å (4 O), Zn at 2.02 Å (4 O), Zn at 2.05 Å (4 O), In at 2.07 Å (5 O)", "Bader_charge_e": -1.27, "electron's_potential_energy_over_the_mean_at_O_eV": 0.04}}, "search": "11 relaxations at neighbouring places, 31 NEBs and 40 saddles", "hops": [{"hop": "the vacancy moves", "saddles_on_the_way": 4, "at_the_highest": "a rearrangement on the way", "film's_change": {"furthest_move": "O by 1.56 Å", "move_over_0.5_Å": "3 O", "bonds_broken": "1 In–O and 5 Zn–O", "bonds_made": "3 In–O and 3 Zn–O"}, "saddle": {"its_unstable_mode_moves_most": "O", "moving_O's_metals": "Zn at 1.92 Å (3 O), Zn at 1.98 Å (4 O), Zn at 2.01 Å (4 O)", "atoms_within_3.5_Å_of_the_moving_O_xyz": "O 0.00 0.00 0.00; Zn -0.48 0.06 -1.85; Zn 0.70 0.40 1.81; Zn 0.88 -1.78 0.29; Zn 2.18 0.89 -0.96; In -2.14 -0.95 1.31; O 2.48 -1.06 -0.75; O -1.12 0.38 2.57; O 0.76 -1.60 2.27; O -0.84 1.88 -2.26; Zn -0.76 3.01 -0.52; O 0.13 -1.49 -2.77; O -3.35 0.12 -0.01", "imaginary_wavenumber_cm⁻¹": 159}, "end": {"metals_about_the_emptied_site": "Zn4"}, "end_over_the_start_eV": {"r²SCAN": 0.33, "HSE06": 0.41, "DD-PBE0": 0.41, "HISS": 0.48, "HSE06, relaxed": 0.42}, "barrier_eV": {"r²SCAN": 0.51, "HSE06": 0.61, "DD-PBE0": 0.61, "HISS": 0.72, "HSE06, relaxed": 0.62}, "barrier's_range_across_methods": {"eV": 0.21, "percent_of_their_mean": 34}, "zero-point_change_eV": -0.06, "rates": {"100 °C": {"prefactor_THz": 26.0, "log10_of_the_rate_per_second": {"r²SCAN": 6.6, "HSE06": 5.2, "DD-PBE0": 5.1, "HISS": 3.8, "HSE06, relaxed": 5.0}, "range_in_decades": 2.8}, "250 °C": {"prefactor_THz": 21.0, "log10_of_the_rate_per_second": {"r²SCAN": 8.4, "HSE06": 7.4, "DD-PBE0": 7.4, "HISS": 6.4, "HSE06, relaxed": 7.3}, "range_in_decades": 2.0}, "400 °C": {"prefactor_THz": 19.0, "log10_of_the_rate_per_second": {"r²SCAN": 9.5, "HSE06": 8.7, "DD-PBE0": 8.7, "HISS": 7.9, "HSE06, relaxed": 8.6}, "range_in_decades": 1.6}}}, {"hop": "the vacancy moves", "saddles_on_the_way": 2, "film's_change": {"furthest_move": "O by 1.62 Å", "move_over_0.5_Å": "2 O", "bonds_broken": "2 Zn–O", "bonds_made": "1 In–O and 1 Zn–O"}, "saddle": {"its_unstable_mode_moves_most": "O", "moving_O's_metals": "Zn at 1.83 Å (4 O), Zn at 1.94 Å (4 O), In at 2.07 Å (5 O)", "atoms_within_3.5_Å_of_the_moving_O_xyz": "O 0.00 0.00 0.00; Zn 1.40 -1.03 -0.57; Zn 0.61 1.72 0.67; In -2.02 0.10 0.44; O -1.10 1.66 1.67; O 0.50 2.42 -1.15; Zn -0.22 1.26 -2.52; O -1.85 -2.15 0.12; O 2.55 0.16 -1.68; Zn -0.21 -3.11 -0.26; O 1.46 -2.69 0.76; Zn -0.32 0.71 3.19; O 0.96 -2.59 -1.86", "imaginary_wavenumber_cm⁻¹": 108}, "end": {"metals_about_the_emptied_site": "Zn4"}, "end_over_the_start_eV": {"r²SCAN": 0.39, "HSE06": 0.49, "DD-PBE0": 0.49, "HISS": 0.53, "HSE06, relaxed": 0.48}, "barrier_eV": {"r²SCAN": 0.59, "HSE06": 0.68, "DD-PBE0": 0.68, "HISS": 0.66, "HSE06, relaxed": 0.69}, "barrier's_range_across_methods": {"eV": 0.1, "percent_of_their_mean": 15}, "zero-point_change_eV": 0.01, "rates": {"100 °C": {"prefactor_THz": 1.4, "log10_of_the_rate_per_second": {"r²SCAN": 4.2, "HSE06": 3.0, "DD-PBE0": 3.0, "HISS": 3.3, "HSE06, relaxed": 2.8}, "range_in_decades": 1.3}, "250 °C": {"prefactor_THz": 1.5, "log10_of_the_rate_per_second": {"r²SCAN": 6.5, "HSE06": 5.6, "DD-PBE0": 5.7, "HISS": 5.8, "HSE06, relaxed": 5.5}, "range_in_decades": 1.0}, "400 °C": {"prefactor_THz": 1.5, "log10_of_the_rate_per_second": {"r²SCAN": 7.8, "HSE06": 7.1, "DD-PBE0": 7.1, "HISS": 7.3, "HSE06, relaxed": 7.0}, "range_in_decades": 0.7}}}, {"hop": "the vacancy moves", "saddles_on_the_way": 2, "at_the_highest": "a rearrangement on the way", "film's_change": {"furthest_move": "O by 1.55 Å", "move_over_0.5_Å": "2 O and 4 Zn", "bonds_broken": "4 Zn–O", "bonds_made": "1 In–O and 4 Zn–O"}, "saddle": {"its_unstable_mode_moves_most": "O", "moving_O's_metals": "Zn at 1.92 Å (4 O), In at 2.07 Å (5 O)", "atoms_within_3.5_Å_of_the_moving_O_xyz": "O 0.00 0.00 0.00; Zn 1.44 0.93 -0.87; In 0.23 -0.47 2.01; Zn 1.33 -1.91 -1.25; Zn -1.29 2.43 -0.70; Zn -2.57 -0.59 -1.28; O -1.98 1.24 -1.95; O 2.29 -0.46 -2.04; O 2.56 1.75 0.58; O 0.28 -2.63 1.74; O -2.56 -1.99 0.12; Zn -0.66 0.47 -3.21; Zn -1.05 -3.18 0.31; O 1.34 2.68 -1.74; O 0.94 1.20 3.15", "imaginary_wavenumber_cm⁻¹": 137}, "end": {"metals_about_the_emptied_site": "In2Zn2"}, "end_over_the_start_eV": {"r²SCAN": 0.44, "HSE06": 0.42, "DD-PBE0": 0.42, "HISS": 0.3, "HSE06, relaxed": 0.41}, "barrier_eV": {"r²SCAN": 0.6, "HSE06": 0.6, "DD-PBE0": 0.6, "HISS": 0.56, "HSE06, relaxed": 0.6}, "barrier's_range_across_methods": {"eV": 0.04, "percent_of_their_mean": 7}, "zero-point_change_eV": 0.0, "other_saddles_that_slow_it": [{"over_r²SCAN's_highest_eV": {"r²SCAN": -0.13, "HSE06": -0.15, "DD-PBE0": -0.15, "HISS": -0.23}, "imaginary_wavenumber_cm⁻¹": 78, "zero-point_change_eV": 0.03, "prefactor_THz": {"100 °C": 2.8, "250 °C": 3.5, "400 °C": 3.8}}], "rates": {"100 °C": {"prefactor_THz": 27.0, "log10_of_the_rate_per_second": {"r²SCAN": 5.2, "HSE06": 5.4, "DD-PBE0": 5.4, "HISS": 5.9, "HSE06, relaxed": 5.3}, "range_in_decades": 0.7}, "250 °C": {"prefactor_THz": 31.0, "log10_of_the_rate_per_second": {"r²SCAN": 7.5, "HSE06": 7.6, "DD-PBE0": 7.6, "HISS": 8.1, "HSE06, relaxed": 7.6}, "range_in_decades": 0.6}, "400 °C": {"prefactor_THz": 33.0, "log10_of_the_rate_per_second": {"r²SCAN": 8.7, "HSE06": 8.8, "DD-PBE0": 8.8, "HISS": 9.3, "HSE06, relaxed": 8.8}, "range_in_decades": 0.6}}, "notes": ["Its rates count the other saddle given too, while the barrier and the prefactor beside them are those of r²SCAN's highest alone. A height over it is from single points at both saddles, as the search left them, with spin tested only at a narrow gap. Relaxed HSE06 takes HSE06's."]}]}, {"charge": "0", "start": {"vacant_O_site_in_the_perfect_film": {"its_metals_(and_how_many_O_each_has)": "Zn at 1.92 Å (4 O), Zn at 2.02 Å (4 O), Zn at 2.05 Å (4 O), In at 2.07 Å (5 O)", "Bader_charge_e": -1.27, "electron's_potential_energy_over_the_mean_at_O_eV": 0.04}, "trapped_electrons": {"of_the_highest_filled_level": "In with 4 O has 14% (and gains 0.50 e), Zn with 3 O has 11% (and gains 0.29 e), Zn with 3 O has 9% (and gains 0.24 e)", "closest_of_those_metals": "Zn–Zn at 2.66 Å, against 2.98 in the perfect film"}}, "search": "12 relaxations at neighbouring places, 16 NEBs and 14 saddles", "ionising": "It can give electrons to the conduction band. In r²SCAN the lowest such way found has its top 0.07 eV over the start. That is only an upper bound, and has no rate, since the band lies well over its true edge at this k-point.", "hops": "None with a converged saddle and its electrons trapped all the way was found within about 3.5 eV, which doesn't show that there is none."}], "note_on_the_runs": "A run of rough relaxations has up to four, with the time of all and the steps of the longest.", "run_times": ["rough r²SCAN relaxations of a search, in our DFT code, 12 runs (152 atoms): 147 to 399 s each on 8 vCPUs (AMD EPYC, Intel Xeon).", "rough r²SCAN bands, with their saddles and descents, in our DFT code, 97 runs (152 atoms): 89 to 1,387 s each on 8 vCPUs (AMD EPYC, Intel Xeon).", "r²SCAN saddle search and single point, in our DFT code, 4 runs (152 atoms): 169 to 281 s each on 8 vCPUs (AMD EPYC, Intel Xeon).", "single points in HSE06, DD-PBE0, HISS, with the search for lower states, in our DFT code, 6 runs (152 atoms): 562 to 769 s each on 16 vCPUs (AMD EPYC, Intel Xeon).", "HSE06 saddle search and single point, in our DFT code, 3 runs (152 atoms): 439 to 568 s each on 16 vCPUs (AMD EPYC).", "r²SCAN relaxation and single point, in our DFT code, 3 runs (152 atoms): 135 to 211 s each on 8 vCPUs (AMD EPYC, Intel Xeon).", "HSE06 relaxation and single point, in our DFT code, 3 runs (152 atoms): 356 to 525 s each on 16 vCPUs (AMD EPYC, Intel Xeon).", "the whole cell's rough r²SCAN force constants, by finite differences, in our DFT code, 4 runs (152 atoms): 9,360 to 20,663 s each on 4 vCPUs (AMD EPYC, Intel Xeon).", "the whole cell's rough r²SCAN force constants, by finite differences, in our DFT code, 2 runs (152 atoms): 136 to 142 s each on one H100.", "single points in r²SCAN, HSE06, DD-PBE0, HISS, with the search for lower states, in our DFT code, 4 runs (152 atoms): 37 to 41 s each on one H100."]}